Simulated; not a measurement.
{"series": "Thermal ALD from Ru(CH2CHCHCH2)(PhEt) and HCOOH", "what_changes": "the film or its face", "about": "These values are gathered from the members' own records, and the series may have further members that aren't given here. A pair of members is compared in the methods that have both. The methods disagree on it if two put it in opposite orders, each by more than any stated margin, and it's otherwise too close to tell if one is within that margin. Signs are counted likewise. A percentage is null where the mean size is within the margin. Agreement between methods doesn't show that they're right.", "quantities": [{"quantity": "the lowest temperature at which the film grows, limited or not, in K", "methods_and_checks": ["Our own mean-field simulations of thermal ALD on one face of the film, every 25 °C from 50 to 650 °C, with rate constants from plane-wave DFT: rev-vdW-DF2's structures and vibrations, and each functional's single points. Doses are 10 Pa of the precursor for 2 s and 100 Pa of each co-reactant for 10 s. optB88-vdW is close kin to rev-vdW-DF2, and RPBE has no dispersion, which can give a molecule a false barrier to landing. The model has only the film's own surface and buries free carbon only where a quantity says so, so it can miss the decomposition that ends a real window. It assumes that by-products never return, so that an uphill cycle can run, that a dose of Si or B limits itself, and that just one layer of a compound film can react in a cycle, and mixes freely. It also assumes that H and a co-reactant's own species don't crowd the precursor's, though in DFT's layers they do. Many windows rest on that, so a note gives rev-vdW-DF2's value with shared crowding where it differs. Each cycle has its own list of steps, whose choice can change a carbon-bearing precursor's growth hundreds of times, and decide whether there is any. A full layer can jam, since a step's products need their whole size in it, which can give a false lack of growth. Growth can be very sensitive to those sizes: making one residue 7% smaller cut one cycle's a hundredfold, and giving fragments that differ only in H their own sizes, in place of one, moved some onsets by over 200 K, in several functionals alike. Growth counts as the film's where it's near its composition, the precursor doesn't go on depositing with its residues, and no one foreign solid stays favoured, with over one atom a nm² of its foreign elements on the face, through all the doses (in unlimited growth, the precursor's) of the last cycle, or of most of the last ones where they swing. One usually is after some dose, so a real film may be impure. Growth doesn't count as self-limited where a longer dose of the precursor, or of a co-reactant with Al or Zn, was found to raise the deposit steeply, to several layers. All four functionals put every checked deposition from a halide, a carbonyl or RuO4 too far uphill, by about half of its enthalpy's mean size, so a lack of growth, or etching, may be false even where they agree. This model missed our pass mark against published processes (70% of each outcome right, and temperatures within 50 K, better than guessing their median and 75% in order). So did an earlier version, whose cases guided its changes. It ran at its own doses, on flat faces, and is fitted to no case, but wasn't built blind to any. Growth counted, self-limited or not, at any temperature that the paper tried, unless one foreign solid stayed favoured. The figures are rev-vdW-DF2's. Its new cases are too few for a pass. Of 6 processes that grew the metal, it grew it in 3, but all of those are just old cases with one more dose. In 6 that grew an oxide or a nitride, it grew no metal, but nothing else either. For 7 precursors, its temperatures of decomposition were a mean 219 K from the published ones (42% of the absolute temperature; +162 K with its sign), or 120 K (23%; +40 K) if their carbon can become graphite, against 85 K for guessing their median. Many of the published ones are only upper bounds, and one is disputed. On the old cases, which are no test of the changes, it grew the metal in 19 of the 24 that did (RPBE in 4, and rev-vdW-DF2 in 2 if every adsorbate crowds every other), and wrongly in 3 of the 11 that didn't. It was off by 78 K (16%; +58 K) in 18 lowest reported temperatures of growth, against 47 K for guessing, and by 267 K (50%; +255 K) in 8 of decomposition, or 126 K (24%; +37 K) with graphite, against 86 K. Temperatures outside 50 to 650 °C count as those ends, and without graphite 9 of the 15 precursors didn't decompose below 650 °C. Most of the processes that grew the metal burn the ligands of Ru, Rh or Ir, and none confirms the model's growth from a chloride, or of a silicide or an aluminide. The model also missed our pass mark on published processes for Co, Cu, Ni, Pt, W and four nitrides, with no silicide or aluminide among them. They were listed beforehand, but the model was then changed after runs on closely related cycles, and a few weren't calculated. In rev-vdW-DF2 it grew the metal in 13 of 15 that did (7 if every adsorbate crowds every other, and 4 in RPBE), though two of those were only a Cu precursor's own decomposition. The count stayed at 13 until more of nitrogen's steps were added, which made it 14, but that came after these results had been seen, so the gain is no test. It grew the metal in just 2 of 12 more that had been set aside as poorer tests. It grew a conducting nitride in 2 of 10 that did, and only from 450 °C. Of 28 that gave an oxide, another nitride or nothing, it wrongly grew the conductor in 11 (4 with that crowding), and nothing in 14. With O₂ or O₃ as the only co-reactant, all 12 processes of Co, Cu, Ni and W really gave oxides, but it gave the metal in 7. It was off by a mean 122 K (23% of the absolute temperature; +89 K with its sign) in 11 lowest reported temperatures of growth, most of all on the nitrides, against 79 K for guessing their median. In 11 temperatures of decomposition, many only bounds and none on Cu or Ni, it was off by 264 K (51%; +264 K), or 135 K (26%; +84 K) with graphite, against 66 K. Those figures count as 650 °C the 2 that didn't grow below that, and the 7 that didn't decompose (1 with graphite)."], "members": [{"member": "Ru(0001)", "note": "With shared crowding, 798 K. How much of it would form wasn't calculated. At 400 °C rev-vdW-DF2 favours solid C after Ru(CH2CHCHCH2)(PhEt), by 0.87 eV an atom. The model keeps such atoms on top, for another dose to remove, so a real film may be less pure, or that solid. As the precursor lands, a ligand already lets go of much of its hold on the metal, so its binding includes that, and its first barriers aren't those of the whole molecule. Whether a search finds such a form is partly chance, and can make similar precursors' binding differ by over 2 eV. The precursor's carbon has no sink in the model's main runs, so any that stays shuts the face, and limits the growth by assumption. A lack of deposition by the precursor alone, or a window's upper end, is therefore no sign that it's stable. In the other limit, if its carbon can also become graphite with no barrier, which may be too easy, the precursor alone first goes on depositing at 200 °C in rev-vdW-DF2. Only bare C atoms and chains become graphite, so any other fragments can jam the face, and delay that by over 100 K.", "rev-vdW-DF2": 673.0, "r²SCAN+rVV10": 698.0, "optB88-vdW": 673.0}, {"member": "Ru(10-11)", "note": "With shared crowding, 798 K. At 375 °C rev-vdW-DF2 favours solid C after Ru(CH2CHCHCH2)(PhEt), by 0.70 eV an atom. The model keeps such atoms on top, for another dose to remove, so a real film may be less pure, or that solid. As the precursor lands, a ligand already lets go of much of its hold on the metal, so its binding includes that, and its first barriers aren't those of the whole molecule. Whether a search finds such a form is partly chance, and can make similar precursors' binding differ by over 2 eV. The precursor's carbon has no sink in the model's main runs, so any that stays shuts the face, and limits the growth by assumption. A lack of deposition by the precursor alone, or a window's upper end, is therefore no sign that it's stable. In the other limit, if its carbon can also become graphite with no barrier, which may be too easy, the precursor alone first goes on depositing at 400 °C in rev-vdW-DF2. Only bare C atoms and chains become graphite, so any other fragments can jam the face, and delay that by over 100 K. ", "rev-vdW-DF2": 598.0, "r²SCAN+rVV10": 698.0, "RPBE": 573.0}, {"member": "Ru(10-15)", "note": "With shared crowding, 823 K. The cycles already deposit from 698 K in rev-vdW-DF2 (solid C), and only the favouring of that solid keeps this from counting. How much of it would form wasn't calculated. In the model all sites are alike, and each fragment and top has the best place that was found, so on this face every site can act as the step's edge, and the terraces have no paths of their own. As the precursor lands, a ligand already lets go of much of its hold on the metal, so its binding includes that, and its first barriers aren't those of the whole molecule. Whether a search finds such a form is partly chance, and can make similar precursors' binding differ by over 2 eV. The precursor's carbon has no sink in the model's main runs, so any that stays shuts the face, and limits the growth by assumption. A lack of deposition by the precursor alone, or a window's upper end, is therefore no sign that it's stable. In the other limit, if its carbon can also become graphite with no barrier, which may be too easy, the precursor alone first goes on depositing at 625 °C in rev-vdW-DF2. Only bare C atoms and chains become graphite, so any other fragments can jam the face, and delay that by over 100 K. At 400 °C in rev-vdW-DF2, where no growth is given, Ru starts to deposit within 200 more cycles, though perhaps not as the pure film. A functional was run so long at one temperature at most, so growth may start late at others too. At 450 °C in rev-vdW-DF2; 400 °C in optB88-vdW the cycles don't settle, but swing, and their mean is given. Such swings need the model's uniform layer, and may not be real.", "rev-vdW-DF2": 723.0, "r²SCAN+rVV10": 598.0, "optB88-vdW": 473.0, "RPBE": 498.0}]}, {"quantity": "the lowest temperature at which one dose of the precursor by itself leaves a C atom a nm² in broken ligands, in K", "methods_and_checks": ["Our own mean-field simulations of thermal ALD on one face of the film, every 25 °C from 50 to 650 °C, with rate constants from plane-wave DFT: rev-vdW-DF2's structures and vibrations, and each functional's single points. Doses are 10 Pa of the precursor for 2 s and 100 Pa of each co-reactant for 10 s. optB88-vdW is close kin to rev-vdW-DF2, and RPBE has no dispersion, which can give a molecule a false barrier to landing. The model has only the film's own surface and buries free carbon only where a quantity says so, so it can miss the decomposition that ends a real window. It assumes that by-products never return, so that an uphill cycle can run, that a dose of Si or B limits itself, and that just one layer of a compound film can react in a cycle, and mixes freely. It also assumes that H and a co-reactant's own species don't crowd the precursor's, though in DFT's layers they do. Many windows rest on that, so a note gives rev-vdW-DF2's value with shared crowding where it differs. Each cycle has its own list of steps, whose choice can change a carbon-bearing precursor's growth hundreds of times, and decide whether there is any. A full layer can jam, since a step's products need their whole size in it, which can give a false lack of growth. Growth can be very sensitive to those sizes: making one residue 7% smaller cut one cycle's a hundredfold, and giving fragments that differ only in H their own sizes, in place of one, moved some onsets by over 200 K, in several functionals alike. Growth counts as the film's where it's near its composition, the precursor doesn't go on depositing with its residues, and no one foreign solid stays favoured, with over one atom a nm² of its foreign elements on the face, through all the doses (in unlimited growth, the precursor's) of the last cycle, or of most of the last ones where they swing. One usually is after some dose, so a real film may be impure. Growth doesn't count as self-limited where a longer dose of the precursor, or of a co-reactant with Al or Zn, was found to raise the deposit steeply, to several layers. All four functionals put every checked deposition from a halide, a carbonyl or RuO4 too far uphill, by about half of its enthalpy's mean size, so a lack of growth, or etching, may be false even where they agree. This model missed our pass mark against published processes (70% of each outcome right, and temperatures within 50 K, better than guessing their median and 75% in order). So did an earlier version, whose cases guided its changes. It ran at its own doses, on flat faces, and is fitted to no case, but wasn't built blind to any. Growth counted, self-limited or not, at any temperature that the paper tried, unless one foreign solid stayed favoured. The figures are rev-vdW-DF2's. Its new cases are too few for a pass. Of 6 processes that grew the metal, it grew it in 3, but all of those are just old cases with one more dose. In 6 that grew an oxide or a nitride, it grew no metal, but nothing else either. For 7 precursors, its temperatures of decomposition were a mean 219 K from the published ones (42% of the absolute temperature; +162 K with its sign), or 120 K (23%; +40 K) if their carbon can become graphite, against 85 K for guessing their median. Many of the published ones are only upper bounds, and one is disputed. On the old cases, which are no test of the changes, it grew the metal in 19 of the 24 that did (RPBE in 4, and rev-vdW-DF2 in 2 if every adsorbate crowds every other), and wrongly in 3 of the 11 that didn't. It was off by 78 K (16%; +58 K) in 18 lowest reported temperatures of growth, against 47 K for guessing, and by 267 K (50%; +255 K) in 8 of decomposition, or 126 K (24%; +37 K) with graphite, against 86 K. Temperatures outside 50 to 650 °C count as those ends, and without graphite 9 of the 15 precursors didn't decompose below 650 °C. Most of the processes that grew the metal burn the ligands of Ru, Rh or Ir, and none confirms the model's growth from a chloride, or of a silicide or an aluminide. The model also missed our pass mark on published processes for Co, Cu, Ni, Pt, W and four nitrides, with no silicide or aluminide among them. They were listed beforehand, but the model was then changed after runs on closely related cycles, and a few weren't calculated. In rev-vdW-DF2 it grew the metal in 13 of 15 that did (7 if every adsorbate crowds every other, and 4 in RPBE), though two of those were only a Cu precursor's own decomposition. The count stayed at 13 until more of nitrogen's steps were added, which made it 14, but that came after these results had been seen, so the gain is no test. It grew the metal in just 2 of 12 more that had been set aside as poorer tests. It grew a conducting nitride in 2 of 10 that did, and only from 450 °C. Of 28 that gave an oxide, another nitride or nothing, it wrongly grew the conductor in 11 (4 with that crowding), and nothing in 14. With O₂ or O₃ as the only co-reactant, all 12 processes of Co, Cu, Ni and W really gave oxides, but it gave the metal in 7. It was off by a mean 122 K (23% of the absolute temperature; +89 K with its sign) in 11 lowest reported temperatures of growth, most of all on the nitrides, against 79 K for guessing their median. In 11 temperatures of decomposition, many only bounds and none on Cu or Ni, it was off by 264 K (51%; +264 K), or 135 K (26%; +84 K) with graphite, against 66 K. Those figures count as 650 °C the 2 that didn't grow below that, and the 7 that didn't decompose (1 with graphite)."], "members": [{"member": "Ru(0001)", "note": "Perhaps lower in rev-vdW-DF2, r²SCAN+rVV10, optB88-vdW and RPBE. As the precursor lands, a ligand already lets go of much of its hold on the metal, so its binding includes that, and its first barriers aren't those of the whole molecule. Whether a search finds such a form is partly chance, and can make similar precursors' binding differ by over 2 eV. The precursor's carbon has no sink in the model's main runs, so any that stays shuts the face, and limits the growth by assumption. A lack of deposition by the precursor alone, or a window's upper end, is therefore no sign that it's stable. In the other limit, if its carbon can also become graphite with no barrier, which may be too easy, the precursor alone first goes on depositing at 200 °C in rev-vdW-DF2. Only bare C atoms and chains become graphite, so any other fragments can jam the face, and delay that by over 100 K.", "rev-vdW-DF2": 323.0, "r²SCAN+rVV10": 323.0, "optB88-vdW": 323.0, "RPBE": 323.0}, {"member": "Ru(10-11)", "note": "Perhaps lower in rev-vdW-DF2, r²SCAN+rVV10, optB88-vdW and RPBE. As the precursor lands, a ligand already lets go of much of its hold on the metal, so its binding includes that, and its first barriers aren't those of the whole molecule. Whether a search finds such a form is partly chance, and can make similar precursors' binding differ by over 2 eV. The precursor's carbon has no sink in the model's main runs, so any that stays shuts the face, and limits the growth by assumption. A lack of deposition by the precursor alone, or a window's upper end, is therefore no sign that it's stable. In the other limit, if its carbon can also become graphite with no barrier, which may be too easy, the precursor alone first goes on depositing at 400 °C in rev-vdW-DF2. Only bare C atoms and chains become graphite, so any other fragments can jam the face, and delay that by over 100 K.", "rev-vdW-DF2": 323.0, "r²SCAN+rVV10": 323.0, "optB88-vdW": 323.0, "RPBE": 323.0}, {"member": "Ru(10-15)", "note": "Perhaps lower in rev-vdW-DF2, r²SCAN+rVV10, optB88-vdW and RPBE. In the model all sites are alike, and each fragment and top has the best place that was found, so on this face every site can act as the step's edge, and the terraces have no paths of their own. As the precursor lands, a ligand already lets go of much of its hold on the metal, so its binding includes that, and its first barriers aren't those of the whole molecule. Whether a search finds such a form is partly chance, and can make similar precursors' binding differ by over 2 eV. The precursor's carbon has no sink in the model's main runs, so any that stays shuts the face, and limits the growth by assumption. A lack of deposition by the precursor alone, or a window's upper end, is therefore no sign that it's stable. In the other limit, if its carbon can also become graphite with no barrier, which may be too easy, the precursor alone first goes on depositing at 625 °C in rev-vdW-DF2. Only bare C atoms and chains become graphite, so any other fragments can jam the face, and delay that by over 100 K.", "rev-vdW-DF2": 323.0, "r²SCAN+rVV10": 323.0, "optB88-vdW": 323.0, "RPBE": 323.0}], "agreement": {"margin": 25.0, "all methods but RPBE": {"on_each_member's_sign": {"agree": 3, "disagree": 0}, "on_each_pair's_order": {"agree": 0, "disagree": 0, "too_close_to_tell": 3}}, "all methods": {"on_each_member's_sign": {"agree": 3, "disagree": 0}, "on_each_pair's_order": {"agree": 0, "disagree": 0, "too_close_to_tell": 3}}, "r²SCAN+rVV10 against rev-vdW-DF2": {"on_each_member's_sign": {"agree": 3, "disagree": 0}, "on_each_pair's_order": {"agree": 0, "disagree": 0, "too_close_to_tell": 3}, "mean_difference": 0.0, "mean_absolute_difference_as_percent_of_the_mean_size": 0.0, "mean_absolute_difference_in_changes_between_members_as_percent_of_their_mean_size": null}, "optB88-vdW against rev-vdW-DF2": {"on_each_member's_sign": {"agree": 3, "disagree": 0}, "on_each_pair's_order": {"agree": 0, "disagree": 0, "too_close_to_tell": 3}, "mean_difference": 0.0, "mean_absolute_difference_as_percent_of_the_mean_size": 0.0, "mean_absolute_difference_in_changes_between_members_as_percent_of_their_mean_size": null}, "RPBE against rev-vdW-DF2": {"on_each_member's_sign": {"agree": 3, "disagree": 0}, "on_each_pair's_order": {"agree": 0, "disagree": 0, "too_close_to_tell": 3}, "mean_difference": 0.0, "mean_absolute_difference_as_percent_of_the_mean_size": 0.0, "mean_absolute_difference_in_changes_between_members_as_percent_of_their_mean_size": null}}}, {"quantity": "the lowest temperature at which the precursor by itself goes on depositing if its carbon can also become graphite with no barrier, in K", "methods_and_checks": ["Our own mean-field simulations of thermal ALD on one face of the film, every 25 °C from 50 to 650 °C, with rate constants from plane-wave DFT: rev-vdW-DF2's structures and vibrations, and each functional's single points. Doses are 10 Pa of the precursor for 2 s and 100 Pa of each co-reactant for 10 s. optB88-vdW is close kin to rev-vdW-DF2, and RPBE has no dispersion, which can give a molecule a false barrier to landing. The model has only the film's own surface and buries free carbon only where a quantity says so, so it can miss the decomposition that ends a real window. It assumes that by-products never return, so that an uphill cycle can run, that a dose of Si or B limits itself, and that just one layer of a compound film can react in a cycle, and mixes freely. It also assumes that H and a co-reactant's own species don't crowd the precursor's, though in DFT's layers they do. Many windows rest on that, so a note gives rev-vdW-DF2's value with shared crowding where it differs. Each cycle has its own list of steps, whose choice can change a carbon-bearing precursor's growth hundreds of times, and decide whether there is any. A full layer can jam, since a step's products need their whole size in it, which can give a false lack of growth. Growth can be very sensitive to those sizes: making one residue 7% smaller cut one cycle's a hundredfold, and giving fragments that differ only in H their own sizes, in place of one, moved some onsets by over 200 K, in several functionals alike. Growth counts as the film's where it's near its composition, the precursor doesn't go on depositing with its residues, and no one foreign solid stays favoured, with over one atom a nm² of its foreign elements on the face, through all the doses (in unlimited growth, the precursor's) of the last cycle, or of most of the last ones where they swing. One usually is after some dose, so a real film may be impure. Growth doesn't count as self-limited where a longer dose of the precursor, or of a co-reactant with Al or Zn, was found to raise the deposit steeply, to several layers. All four functionals put every checked deposition from a halide, a carbonyl or RuO4 too far uphill, by about half of its enthalpy's mean size, so a lack of growth, or etching, may be false even where they agree. This model missed our pass mark against published processes (70% of each outcome right, and temperatures within 50 K, better than guessing their median and 75% in order). So did an earlier version, whose cases guided its changes. It ran at its own doses, on flat faces, and is fitted to no case, but wasn't built blind to any. Growth counted, self-limited or not, at any temperature that the paper tried, unless one foreign solid stayed favoured. The figures are rev-vdW-DF2's. Its new cases are too few for a pass. Of 6 processes that grew the metal, it grew it in 3, but all of those are just old cases with one more dose. In 6 that grew an oxide or a nitride, it grew no metal, but nothing else either. For 7 precursors, its temperatures of decomposition were a mean 219 K from the published ones (42% of the absolute temperature; +162 K with its sign), or 120 K (23%; +40 K) if their carbon can become graphite, against 85 K for guessing their median. Many of the published ones are only upper bounds, and one is disputed. On the old cases, which are no test of the changes, it grew the metal in 19 of the 24 that did (RPBE in 4, and rev-vdW-DF2 in 2 if every adsorbate crowds every other), and wrongly in 3 of the 11 that didn't. It was off by 78 K (16%; +58 K) in 18 lowest reported temperatures of growth, against 47 K for guessing, and by 267 K (50%; +255 K) in 8 of decomposition, or 126 K (24%; +37 K) with graphite, against 86 K. Temperatures outside 50 to 650 °C count as those ends, and without graphite 9 of the 15 precursors didn't decompose below 650 °C. Most of the processes that grew the metal burn the ligands of Ru, Rh or Ir, and none confirms the model's growth from a chloride, or of a silicide or an aluminide. The model also missed our pass mark on published processes for Co, Cu, Ni, Pt, W and four nitrides, with no silicide or aluminide among them. They were listed beforehand, but the model was then changed after runs on closely related cycles, and a few weren't calculated. In rev-vdW-DF2 it grew the metal in 13 of 15 that did (7 if every adsorbate crowds every other, and 4 in RPBE), though two of those were only a Cu precursor's own decomposition. The count stayed at 13 until more of nitrogen's steps were added, which made it 14, but that came after these results had been seen, so the gain is no test. It grew the metal in just 2 of 12 more that had been set aside as poorer tests. It grew a conducting nitride in 2 of 10 that did, and only from 450 °C. Of 28 that gave an oxide, another nitride or nothing, it wrongly grew the conductor in 11 (4 with that crowding), and nothing in 14. With O₂ or O₃ as the only co-reactant, all 12 processes of Co, Cu, Ni and W really gave oxides, but it gave the metal in 7. It was off by a mean 122 K (23% of the absolute temperature; +89 K with its sign) in 11 lowest reported temperatures of growth, most of all on the nitrides, against 79 K for guessing their median. In 11 temperatures of decomposition, many only bounds and none on Cu or Ni, it was off by 264 K (51%; +264 K), or 135 K (26%; +84 K) with graphite, against 66 K. Those figures count as 650 °C the 2 that didn't grow below that, and the 7 that didn't decompose (1 with graphite)."], "members": [{"member": "Ru(0001)", "note": "As the precursor lands, a ligand already lets go of much of its hold on the metal, so its binding includes that, and its first barriers aren't those of the whole molecule. Whether a search finds such a form is partly chance, and can make similar precursors' binding differ by over 2 eV. The precursor's carbon has no sink in the model's main runs, so any that stays shuts the face, and limits the growth by assumption. A lack of deposition by the precursor alone, or a window's upper end, is therefore no sign that it's stable. In the other limit, if its carbon can also become graphite with no barrier, which may be too easy, the precursor alone first goes on depositing at 200 °C in rev-vdW-DF2. Only bare C atoms and chains become graphite, so any other fragments can jam the face, and delay that by over 100 K.", "rev-vdW-DF2": 473.0, "r²SCAN+rVV10": 498.0, "optB88-vdW": 523.0, "RPBE": 448.0}, {"member": "Ru(10-11)", "note": "As the precursor lands, a ligand already lets go of much of its hold on the metal, so its binding includes that, and its first barriers aren't those of the whole molecule. Whether a search finds such a form is partly chance, and can make similar precursors' binding differ by over 2 eV. The precursor's carbon has no sink in the model's main runs, so any that stays shuts the face, and limits the growth by assumption. A lack of deposition by the precursor alone, or a window's upper end, is therefore no sign that it's stable. In the other limit, if its carbon can also become graphite with no barrier, which may be too easy, the precursor alone first goes on depositing at 400 °C in rev-vdW-DF2. Only bare C atoms and chains become graphite, so any other fragments can jam the face, and delay that by over 100 K.", "rev-vdW-DF2": 673.0, "r²SCAN+rVV10": 723.0, "optB88-vdW": 598.0, "RPBE": 498.0}, {"member": "Ru(10-15)", "note": "No temperature can be given in r²SCAN+rVV10. With shared crowding, 423 K. In the model all sites are alike, and each fragment and top has the best place that was found, so on this face every site can act as the step's edge, and the terraces have no paths of their own. As the precursor lands, a ligand already lets go of much of its hold on the metal, so its binding includes that, and its first barriers aren't those of the whole molecule. Whether a search finds such a form is partly chance, and can make similar precursors' binding differ by over 2 eV. The precursor's carbon has no sink in the model's main runs, so any that stays shuts the face, and limits the growth by assumption. A lack of deposition by the precursor alone, or a window's upper end, is therefore no sign that it's stable. In the other limit, if its carbon can also become graphite with no barrier, which may be too easy, the precursor alone first goes on depositing at 625 °C in rev-vdW-DF2. Only bare C atoms and chains become graphite, so any other fragments can jam the face, and delay that by over 100 K.", "rev-vdW-DF2": 898.0, "optB88-vdW": 473.0, "RPBE": 473.0}], "agreement": {"margin": 25.0, "all methods but RPBE": {"on_each_member's_sign": {"agree": 3, "disagree": 0}, "on_each_pair's_order": {"agree": 1, "disagree": 2}}, "all methods": {"on_each_member's_sign": {"agree": 3, "disagree": 0}, "on_each_pair's_order": {"agree": 1, "disagree": 2}}, "optB88-vdW against rev-vdW-DF2": {"on_each_member's_sign": {"agree": 3, "disagree": 0}, "on_each_pair's_order": {"agree": 1, "disagree": 2}, "mean_absolute_difference_as_percent_of_the_mean_size": 26.9, "mean_absolute_difference_in_changes_between_members_as_percent_of_their_mean_size": 111.8}, "r²SCAN+rVV10 against rev-vdW-DF2": {"on_each_member's_sign": {"agree": 2, "disagree": 0}, "on_each_pair's_order": {"agree": 1, "disagree": 0}, "mean_difference": 37.5, "mean_absolute_difference_as_percent_of_the_mean_size": 6.5, "mean_absolute_difference_in_changes_between_members_as_percent_of_their_mean_size": 12.5}, "RPBE against rev-vdW-DF2": {"on_each_member's_sign": {"agree": 3, "disagree": 0}, "on_each_pair's_order": {"agree": 1, "disagree": 0, "too_close_to_tell": 2}, "mean_difference": -208.0, "mean_absolute_difference_as_percent_of_the_mean_size": 30.6, "mean_absolute_difference_in_changes_between_members_as_percent_of_their_mean_size": 94.1}}}, {"quantity": "the width of the film's window of self-limited growth up to 400 °C, in K (25 for each temperature in it)", "methods_and_checks": ["Our own mean-field simulations of thermal ALD on one face of the film, every 25 °C from 50 to 650 °C, with rate constants from plane-wave DFT: rev-vdW-DF2's structures and vibrations, and each functional's single points. Doses are 10 Pa of the precursor for 2 s and 100 Pa of each co-reactant for 10 s. optB88-vdW is close kin to rev-vdW-DF2, and RPBE has no dispersion, which can give a molecule a false barrier to landing. The model has only the film's own surface and buries free carbon only where a quantity says so, so it can miss the decomposition that ends a real window. It assumes that by-products never return, so that an uphill cycle can run, that a dose of Si or B limits itself, and that just one layer of a compound film can react in a cycle, and mixes freely. It also assumes that H and a co-reactant's own species don't crowd the precursor's, though in DFT's layers they do. Many windows rest on that, so a note gives rev-vdW-DF2's value with shared crowding where it differs. Each cycle has its own list of steps, whose choice can change a carbon-bearing precursor's growth hundreds of times, and decide whether there is any. A full layer can jam, since a step's products need their whole size in it, which can give a false lack of growth. Growth can be very sensitive to those sizes: making one residue 7% smaller cut one cycle's a hundredfold, and giving fragments that differ only in H their own sizes, in place of one, moved some onsets by over 200 K, in several functionals alike. Growth counts as the film's where it's near its composition, the precursor doesn't go on depositing with its residues, and no one foreign solid stays favoured, with over one atom a nm² of its foreign elements on the face, through all the doses (in unlimited growth, the precursor's) of the last cycle, or of most of the last ones where they swing. One usually is after some dose, so a real film may be impure. Growth doesn't count as self-limited where a longer dose of the precursor, or of a co-reactant with Al or Zn, was found to raise the deposit steeply, to several layers. All four functionals put every checked deposition from a halide, a carbonyl or RuO4 too far uphill, by about half of its enthalpy's mean size, so a lack of growth, or etching, may be false even where they agree. This model missed our pass mark against published processes (70% of each outcome right, and temperatures within 50 K, better than guessing their median and 75% in order). So did an earlier version, whose cases guided its changes. It ran at its own doses, on flat faces, and is fitted to no case, but wasn't built blind to any. Growth counted, self-limited or not, at any temperature that the paper tried, unless one foreign solid stayed favoured. The figures are rev-vdW-DF2's. Its new cases are too few for a pass. Of 6 processes that grew the metal, it grew it in 3, but all of those are just old cases with one more dose. In 6 that grew an oxide or a nitride, it grew no metal, but nothing else either. For 7 precursors, its temperatures of decomposition were a mean 219 K from the published ones (42% of the absolute temperature; +162 K with its sign), or 120 K (23%; +40 K) if their carbon can become graphite, against 85 K for guessing their median. Many of the published ones are only upper bounds, and one is disputed. On the old cases, which are no test of the changes, it grew the metal in 19 of the 24 that did (RPBE in 4, and rev-vdW-DF2 in 2 if every adsorbate crowds every other), and wrongly in 3 of the 11 that didn't. It was off by 78 K (16%; +58 K) in 18 lowest reported temperatures of growth, against 47 K for guessing, and by 267 K (50%; +255 K) in 8 of decomposition, or 126 K (24%; +37 K) with graphite, against 86 K. Temperatures outside 50 to 650 °C count as those ends, and without graphite 9 of the 15 precursors didn't decompose below 650 °C. Most of the processes that grew the metal burn the ligands of Ru, Rh or Ir, and none confirms the model's growth from a chloride, or of a silicide or an aluminide. The model also missed our pass mark on published processes for Co, Cu, Ni, Pt, W and four nitrides, with no silicide or aluminide among them. They were listed beforehand, but the model was then changed after runs on closely related cycles, and a few weren't calculated. In rev-vdW-DF2 it grew the metal in 13 of 15 that did (7 if every adsorbate crowds every other, and 4 in RPBE), though two of those were only a Cu precursor's own decomposition. The count stayed at 13 until more of nitrogen's steps were added, which made it 14, but that came after these results had been seen, so the gain is no test. It grew the metal in just 2 of 12 more that had been set aside as poorer tests. It grew a conducting nitride in 2 of 10 that did, and only from 450 °C. Of 28 that gave an oxide, another nitride or nothing, it wrongly grew the conductor in 11 (4 with that crowding), and nothing in 14. With O₂ or O₃ as the only co-reactant, all 12 processes of Co, Cu, Ni and W really gave oxides, but it gave the metal in 7. It was off by a mean 122 K (23% of the absolute temperature; +89 K with its sign) in 11 lowest reported temperatures of growth, most of all on the nitrides, against 79 K for guessing their median. In 11 temperatures of decomposition, many only bounds and none on Cu or Ni, it was off by 264 K (51%; +264 K), or 135 K (26%; +84 K) with graphite, against 66 K. Those figures count as 650 °C the 2 that didn't grow below that, and the 7 that didn't decompose (1 with graphite)."], "members": [{"member": "Ru(0001)", "note": "With shared crowding, 0 K. The precursor's own deposition leaves 0 K of rev-vdW-DF2's window if its carbon can also become graphite with no barrier. At 400 °C rev-vdW-DF2 favours solid C after Ru(CH2CHCHCH2)(PhEt), by 0.87 eV an atom. The model keeps such atoms on top, for another dose to remove, so a real film may be less pure, or that solid. As the precursor lands, a ligand already lets go of much of its hold on the metal, so its binding includes that, and its first barriers aren't those of the whole molecule. Whether a search finds such a form is partly chance, and can make similar precursors' binding differ by over 2 eV. The precursor's carbon has no sink in the model's main runs, so any that stays shuts the face, and limits the growth by assumption. A lack of deposition by the precursor alone, or a window's upper end, is therefore no sign that it's stable. In the other limit, if its carbon can also become graphite with no barrier, which may be too easy, the precursor alone first goes on depositing at 200 °C in rev-vdW-DF2. Only bare C atoms and chains become graphite, so any other fragments can jam the face, and delay that by over 100 K.", "rev-vdW-DF2": 25.0, "r²SCAN+rVV10": 0.0, "optB88-vdW": 25.0}, {"member": "Ru(10-11)", "note": "With shared crowding, 0 K. The precursor's own deposition leaves 75 K of rev-vdW-DF2's window if its carbon can also become graphite with no barrier. At 375 °C rev-vdW-DF2 favours solid C after Ru(CH2CHCHCH2)(PhEt), by 0.70 eV an atom. The model keeps such atoms on top, for another dose to remove, so a real film may be less pure, or that solid. As the precursor lands, a ligand already lets go of much of its hold on the metal, so its binding includes that, and its first barriers aren't those of the whole molecule. Whether a search finds such a form is partly chance, and can make similar precursors' binding differ by over 2 eV. The precursor's carbon has no sink in the model's main runs, so any that stays shuts the face, and limits the growth by assumption. A lack of deposition by the precursor alone, or a window's upper end, is therefore no sign that it's stable. In the other limit, if its carbon can also become graphite with no barrier, which may be too easy, the precursor alone first goes on depositing at 400 °C in rev-vdW-DF2. Only bare C atoms and chains become graphite, so any other fragments can jam the face, and delay that by over 100 K. ", "rev-vdW-DF2": 100.0, "r²SCAN+rVV10": 0.0, "RPBE": 125.0}, {"member": "Ru(10-15)", "note": "In the model all sites are alike, and each fragment and top has the best place that was found, so on this face every site can act as the step's edge, and the terraces have no paths of their own. As the precursor lands, a ligand already lets go of much of its hold on the metal, so its binding includes that, and its first barriers aren't those of the whole molecule. Whether a search finds such a form is partly chance, and can make similar precursors' binding differ by over 2 eV. The precursor's carbon has no sink in the model's main runs, so any that stays shuts the face, and limits the growth by assumption. A lack of deposition by the precursor alone, or a window's upper end, is therefore no sign that it's stable. In the other limit, if its carbon can also become graphite with no barrier, which may be too easy, the precursor alone first goes on depositing at 625 °C in rev-vdW-DF2. Only bare C atoms and chains become graphite, so any other fragments can jam the face, and delay that by over 100 K. At 400 °C in rev-vdW-DF2, where no growth is given, Ru starts to deposit within 200 more cycles, though perhaps not as the pure film. A functional was run so long at one temperature at most, so growth may start late at others too. At 450 °C in rev-vdW-DF2; 400 °C in optB88-vdW the cycles don't settle, but swing, and their mean is given. Such swings need the model's uniform layer, and may not be real.", "rev-vdW-DF2": 0.0, "optB88-vdW": 200.0, "RPBE": 75.0}]}]}